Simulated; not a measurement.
{"material": "R-3m NaTlO₂(10-14) on Fd-3m Si(111)", "family": "junctions of semiconductors and insulators", "design": {"substrate": "Si", "film": "NaTlO2", "fit": 1}, "method": "One abrupt interface between two stoichiometric slabs in vacuum, at 0 K, with the film strained to the substrate. Indices are on the axes of each space group's standard setting. Each crystal was relaxed beforehand in r²SCAN+rVV10 in VASP. The learned potential PET-MAD ranked its faces and endings, and with D3 chose the arrangement, and but for magnetic metals and some other magnets set the film's thinning and inner displacements and each slab's far face, which DFT holds as they are. r²SCAN+rVV10 in our DFT code (PAW, 480 eV, dipole correction) relaxed up to 6 Å on each side of the interface, and the same atoms of each slab alone, for up to three pairs of endings. The values are those of the pair with the highest work of separation less the cost of its two cuts, which is the potential's less what the bare slabs gain in DFT. Band edges are those of the unstrained bulk crystals in HSE06, plus any spin–orbit shift from r²SCAN in VASP, lined up by the atoms' potentials in each slab's middle, and followed to the interface along any field there.", "check_against_measurements": {"summary": "The valence offsets were compared with published measurements on 103 pairs, whatever face was measured, and the conduction offsets on 40, many of them derived from measured gaps. They were 0.91 and 0.93 eV off (root mean square). Half of the valence offsets were within 0.38 eV, but 19 missed by over 1 eV, and the worst by 3.9 eV. Sorted afterwards, those with a face that is said to be made neutral by a partly filled plane, or with a warning of a field, did no better than predicting no change, and those with a gap of over 6 eV were about 1.2 eV off. The work and the dipole are unchecked. About a fifth of the library was added after this comparison: most of its magnets, ordered alloys and semimetals, every crystal of over 24 atoms, and those with Pr, Nd or a noble gas.", "properties": {"valence offset": {"bar": "missed, with a mean error in a change of 0.92 eV, against a bar of 0.35 and 1.76 for predicting no change", "least_change_taken_as_resolved": "0.95 eV"}, "conduction offset": {"bar": "missed, with a mean error in a change of 0.70 eV, against a bar of 0.35 and 1.42 for predicting no change", "least_change_taken_as_resolved": "0.95 eV"}}}, "warnings": ["Nothing tests how far the two crystals would react in time, or whether this interface could be grown. Other faces, endings or oxygen contents can give very different values."], "caution": "Some of these results are doubtful; see the notes after them.", "substrate": {"formula": "Si", "space_group": "Fd-3m", "lattice_lengths_A": [5.431, 5.431, 5.431], "face": "(111)", "cells_in_the_ending": 1, "outer_planes_before_relaxing": "Si, Si at 0.8 Å", "hse06_gap_eV": 1.12, "r2scan_rvv10_gap_without_spin_orbit_coupling_eV": 0.72, "spin_orbit_coupling_included": false}, "film": {"formula": "NaTlO2", "space_group": "R-3m", "lattice_lengths_A": [3.357, 3.357, 16.242], "face": "(10-14)", "cells_in_the_ending": 1, "outer_planes_before_relaxing": "NaTlO₂, NaTlO₂ at 2.4 Å", "on_the_relaxed_bare_face": "each element's outermost atom lies at a depth of 0.0 Å for O, 0.0 Å for Na and 0.1 Å for Tl", "note": "The lattice lengths are the unstrained crystal's, and the bare levels the strained film's.", "hse06_gap_eV": 1.83, "r2scan_rvv10_gap_without_spin_orbit_coupling_eV": 1.05, "spin_orbit_coupling_included": true}, "fit": "4 cells of NaTlO₂(10-14) on 7 of Si(111), with [1-210] along [1-21], in 89.4 Å² and 279 atoms; the film is strained by +0.9% and −0.9% in the plane and +0.4% along its normal", "values": {"valence_offset_eV": -1.88, "conduction_offset_eV": -1.17, "shortest_distance_across_A": 1.6, "alignment": "a broken gap (type III), with the lower conduction edge in NaTlO₂ and the higher valence edge in Si"}, "standard_errors": {"valence_offset_eV": 0.2, "conduction_offset_eV": 0.2}, "definitions": {"valence_offset_eV": "The film's valence edge less the substrate's.", "conduction_offset_eV": "The film's conduction edge less the substrate's.", "shortest_distance_across_A": "The shortest distance between an atom of the substrate and one of the film.", "standard_errors": "Rough allowances for tied endings, a field in a slab, charge in r²SCAN's bands or a semimetal's gap on the k-mesh. They aren't statistical, and leave out the method's own error."}, "search": ["the learned potential PET-MAD, with D3's dispersion, relaxed 32 placings, and has a work of separation of 3.46 J/m² for this one", "Si ends, before relaxing and in one cell of its face, in Si, Si at 0.8 Å", "NaTlO₂ ends, before relaxing and in one cell of its face, in NaTlO₂, NaTlO₂ at 2.4 Å", "the far face of Si, away from the interface, is capped with hydrogen, which the count of atoms includes"], "bonding": "shortest distance across 1.60 Å (O–Si, the film's atom first); contacts within 1.17 times their covalent radii and 0.7 Å of both atoms' shortest: O–Si 7.8 per nm² at 1.60–1.64 Å", "structure": {"cell_A": [[0.0, 6.652, 0.0], [-13.441, -3.326, 0.0], [0.0, 0.0, 64.0]], "symbols": "Si Si Si Si Si Si Si Si Si Si Si Si Si Si Si Si H Si Si Si Si Si Si Si Si Si Si Si Si Si Si Si Si H Si Si Si Si Si Si Si Si Si Si Si Si Si Si Si Si H Si Si Si Si Si Si Si Si Si Si Si Si Si Si Si Si H Si Si Si Si Si Si Si Si Si Si Si Si Si Si Si Si H Si Si Si Si Si Si Si Si Si Si Si Si Si Si Si Si H Si Si Si Si Si Si Si Si Si Si Si Si Si Si Si Si H O Na Tl O O Na Tl O O Na Tl O O Na Tl O O Na Tl O O Na Tl O O Na Tl O O Na Tl O O Na Tl O O Na Tl O O Na Tl O O Na Tl O O Na Tl O O Na Tl O O Na Tl O O Na Tl O O Na Tl O O Na Tl O O Na Tl O O Na Tl O O Na Tl O O Na Tl O O Na Tl O O Na Tl O O Na Tl O O Na Tl O O Na Tl O O Na Tl O O Na Tl O O Na Tl O O Na Tl O O Na Tl O O Na Tl O O Na Tl O O Na Tl O O Na Tl O O Na Tl O O Na Tl O O Na Tl O O Na Tl O", "substrate_atoms": 119, "positions_from_the_learned_potential_A": [[-11.51, 0.0, 8.99], [-9.59, 1.11, 9.74], [-9.59, 1.11, 12.09], [-11.51, 2.22, 12.87], [-11.52, 2.22, 15.22], [-11.52, -0.0, 16.0], [-11.52, -0.0, 18.35], [-9.6, 1.11, 19.14], [-9.6, 1.11, 21.49], [-11.52, 2.22, 22.27], [-11.52, 2.22, 24.63], [-11.52, -0.0, 25.41], [-11.5, -0.0, 27.74], [-9.59, 1.1, 28.57], [-9.56, 1.11, 30.92], [-11.48, 2.24, 31.71], [-11.51, 0.01, 7.49], [-7.67, 0.0, 8.99], [-5.75, 1.11, 9.74], [-5.75, 1.11, 12.09], [-7.67, 2.22, 12.87], [-7.68, 2.22, 15.22], [-7.68, -0.0, 16.0], [-7.68, -0.0, 18.35], [-5.76, 1.11, 19.14], [-5.76, 1.11, 21.49], [-7.68, 2.22, 22.27], [-7.68, 2.22, 24.63], [-7.68, 0.0, 25.41], [-7.68, 0.0, 27.75], [-5.76, 1.11, 28.54], [-5.75, 1.12, 30.87], [-7.62, 2.25, 31.74], [-7.67, 0.01, 7.49], [-9.59, 3.33, 8.99], [-7.67, 4.44, 9.74], [-7.67, 4.44, 12.09], [-9.59, -1.11, 12.87], [-9.6, -1.11, 15.22], [-9.6, 3.33, 16.0], [-9.6, 3.33, 18.35], [-7.68, 4.43, 19.14], [-7.68, 4.43, 21.49], [-9.6, -1.11, 22.27], [-9.6, -1.11, 24.63], [-9.6, 3.33, 25.41], [-9.61, 3.31, 27.74], [-7.7, 4.43, 28.5], [-7.74, 4.43, 30.82], [-9.68, -1.14, 31.67], [-9.59, 3.33, 7.49], [-3.83, 0.0, 8.99], [-1.91, 1.11, 9.74], [-1.91, 1.11, 12.09], [-3.83, 2.22, 12.87], [-3.84, 2.22, 15.22], [-3.84, -0.0, 16.0], [-3.84, -0.0, 18.35], [-1.92, 1.11, 19.14], [-1.92, 1.11, 21.49], [-3.84, 2.22, 22.27], [-3.84, 2.22, 24.63], [-3.84, -0.0, 25.41], [-3.83, -0.01, 27.78], [-1.94, 1.12, 28.63], [-1.94, 1.14, 31.01], [-3.9, 2.22, 31.87], [-3.83, 0.01, 7.49], [-5.75, 3.33, 8.99], [-3.83, 4.44, 9.74], [-3.83, 4.44, 12.09], [-5.75, -1.11, 12.87], [-5.76, -1.11, 15.22], [-5.76, 3.33, 16.0], [-5.76, 3.33, 18.35], [-3.84, 4.43, 19.14], [-3.84, 4.43, 21.49], [-5.76, -1.11, 22.27], [-5.76, -1.11, 24.63], [-5.76, 3.33, 25.41], [-5.75, 3.33, 27.76], [-3.84, 4.44, 28.64], [-3.86, 4.46, 31.03], [-5.9, -1.08, 31.71], [-5.75, 3.33, 7.49], [-13.43, -3.32, 8.99], [-11.51, -2.21, 9.74], [-11.51, -2.21, 12.09], [-13.43, -1.11, 12.87], [-0.0, 2.22, 15.22], [-13.44, -3.33, 16.0], [-13.44, -3.33, 18.35], [-11.52, -2.22, 19.14], [-11.52, -2.22, 21.49], [0.0, 2.22, 22.27], [0.0, 2.22, 24.63], [-13.44, -3.33, 25.41], [-0.03, 0.01, 27.75], [-11.54, -2.23, 28.49], [-11.57, -2.23, 30.81], [-13.41, -1.08, 31.76], [-13.43, -3.32, 7.49], [-1.91, 3.33, 8.99], [-13.43, 1.11, 9.74], [-13.43, 1.11, 12.09], [-1.91, 5.55, 12.87], [-1.92, 5.54, 15.22], [-1.92, 3.33, 16.0], [-1.92, 3.33, 18.35], [-0.0, 4.43, 19.14], [-0.0, 4.43, 21.49], [-1.92, 5.54, 22.27], [-1.92, 5.54, 24.63], [-1.92, 3.33, 25.41], [-1.94, 3.32, 27.78], [-13.43, 1.1, 28.49], [-13.38, 1.1, 30.81], [-1.8, 5.52, 31.73], [-1.91, 3.33, 7.49], [-12.62, -2.64, 56.51], [-0.99, 5.68, 56.48], [-4.44, -0.97, 56.4], [-2.86, 0.69, 56.4], [-4.25, -0.97, 54.09], [-12.76, -2.64, 54.05], [-2.68, 0.69, 54.07], [-1.1, 5.68, 54.02], [-2.55, 0.68, 51.76], [-4.33, -0.97, 51.7], [-0.97, 5.68, 51.7], [-12.83, -2.63, 51.64], [-0.84, 5.67, 49.39], [-2.62, 0.69, 49.33], [-12.7, -2.64, 49.33], [-4.4, -0.96, 49.27], [-12.57, -2.64, 47.01], [-0.91, 5.68, 46.95], [-4.27, -0.97, 46.95], [-2.7, 0.7, 46.9], [-4.14, -0.98, 44.64], [-12.65, -2.63, 44.58], [-2.56, 0.69, 44.58], [-0.99, 5.69, 44.52], [-2.44, 0.68, 42.27], [-4.22, -0.97, 42.21], [-0.86, 5.68, 42.21], [-12.72, -2.63, 42.15], [-0.73, 5.67, 39.9], [-2.51, 0.69, 39.84], [-12.59, -2.64, 39.84], [-4.29, -0.96, 39.78], [-5.74, 0.72, 37.41], [-0.89, 5.69, 37.58], [-4.13, -0.97, 37.39], [-2.6, 0.75, 37.48], [-3.88, 5.59, 35.21], [-5.41, 0.55, 34.56], [-2.35, 3.81, 34.98], [-1.41, 5.39, 33.29], [-5.9, 4.01, 56.51], [-7.71, 2.35, 56.48], [-11.16, 2.35, 56.4], [-9.58, 4.01, 56.4], [-10.97, 2.35, 54.09], [-6.04, 4.01, 54.05], [-9.4, 4.01, 54.07], [-7.82, 2.35, 54.02], [-9.27, 4.01, 51.76], [-11.05, 2.35, 51.7], [-7.69, 2.35, 51.7], [-6.11, 4.03, 51.64], [-7.56, 2.35, 49.39], [-9.34, 4.02, 49.33], [-5.98, 4.02, 49.33], [-11.12, 2.36, 49.27], [-5.85, 4.01, 47.01], [-7.63, 2.35, 46.95], [-10.99, 2.35, 46.95], [-9.42, 4.03, 46.9], [-10.86, 2.35, 44.64], [-5.93, 4.02, 44.58], [-9.28, 4.02, 44.58], [-7.71, 2.36, 44.52], [-9.16, 4.01, 42.27], [-10.94, 2.35, 42.21], [-7.58, 2.35, 42.21], [-6.0, 4.03, 42.15], [-7.45, 2.35, 39.9], [-9.23, 4.02, 39.84], [-5.87, 4.02, 39.84], [-11.01, 2.36, 39.78], [-12.4, -2.55, 37.37], [-7.53, 2.34, 37.51], [-10.85, 2.35, 37.49], [-9.38, 3.93, 37.34], [-11.43, 2.3, 33.33], [-11.71, -2.31, 34.25], [-9.45, 1.09, 34.49], [-7.51, 2.34, 33.37], [-12.62, 0.69, 56.51], [-0.99, 2.35, 56.48], [-4.44, 2.35, 56.4], [-2.86, 4.01, 56.4], [-4.25, 2.35, 54.09], [-12.76, 0.69, 54.05], [-2.68, 4.01, 54.07], [-1.1, 2.35, 54.02], [-2.55, 4.01, 51.76], [-4.33, 2.35, 51.7], [-0.97, 2.35, 51.7], [-12.83, 0.7, 51.64], [-0.84, 2.35, 49.39], [-2.62, 4.02, 49.33], [-12.7, 0.69, 49.33], [-4.4, 2.36, 49.27], [-12.57, 0.68, 47.01], [-0.91, 2.35, 46.95], [-4.27, 2.35, 46.95], [-2.7, 4.03, 46.9], [-4.14, 2.35, 44.64], [-12.65, 0.69, 44.58], [-2.56, 4.02, 44.58], [-0.99, 2.36, 44.52], [-2.44, 4.01, 42.27], [-4.22, 2.35, 42.21], [-0.86, 2.35, 42.21], [-12.72, 0.7, 42.15], [-0.73, 2.35, 39.9], [-2.51, 4.02, 39.84], [-12.59, 0.69, 39.84], [-4.29, 2.36, 39.78], [-5.73, 3.95, 37.46], [-0.84, 2.35, 37.52], [-4.11, 2.35, 37.55], [-2.59, 4.0, 37.54], [-4.1, 2.19, 33.48], [-5.25, 3.93, 34.41], [-2.08, 0.6, 34.83], [-13.21, -1.0, 33.34], [-5.9, 0.69, 56.51], [-7.71, -0.98, 56.48], [-11.16, -0.97, 56.4], [-9.58, 0.69, 56.4], [-10.97, -0.97, 54.09], [-6.04, 0.69, 54.05], [-9.4, 0.69, 54.07], [-7.82, -0.97, 54.02], [-9.27, 0.68, 51.76], [-11.05, -0.97, 51.7], [-7.69, -0.97, 51.7], [-6.11, 0.7, 51.64], [-7.56, -0.98, 49.39], [-9.34, 0.69, 49.33], [-5.98, 0.69, 49.33], [-11.12, -0.96, 49.27], [-5.85, 0.68, 47.01], [-7.63, -0.97, 46.95], [-10.99, -0.97, 46.95], [-9.42, 0.7, 46.9], [-10.86, -0.98, 44.64], [-5.93, 0.69, 44.58], [-9.28, 0.69, 44.58], [-7.71, -0.96, 44.52], [-9.16, 0.68, 42.27], [-10.94, -0.97, 42.21], [-7.58, -0.97, 42.21], [-6.0, 0.7, 42.15], [-7.45, -0.98, 39.9], [-9.23, 0.69, 39.84], [-5.87, 0.69, 39.84], [-11.01, -0.96, 39.78], [-12.41, 0.78, 37.33], [-7.51, -0.97, 37.54], [-10.83, -0.97, 37.5], [-9.35, 0.61, 37.39], [-9.83, -1.22, 33.3], [-12.98, 1.01, 34.25], [-8.11, 4.45, 34.64], [-6.24, -1.07, 33.29]], "relaxed_positions_A": [[-11.51, 0.0, 8.99], [-9.59, 1.11, 9.74], [-9.59, 1.11, 12.09], [-11.51, 2.22, 12.87], [-11.52, 2.22, 15.22], [-11.52, 0.0, 16.0], [-11.52, 0.0, 18.35], [-9.6, 1.11, 19.14], [-9.6, 1.11, 21.49], [-11.52, 2.22, 22.27], [-11.52, 2.22, 24.63], [-11.52, 0.0, 25.41], [-11.5, -0.0, 27.74], [-9.58, 1.1, 28.56], [-9.55, 1.12, 30.91], [-11.47, 2.24, 31.72], [-11.51, 0.01, 7.49], [-7.67, 0.0, 8.99], [-5.75, 1.11, 9.74], [-5.75, 1.11, 12.09], [-7.67, 2.22, 12.87], [-7.68, 2.22, 15.22], [-7.68, 0.0, 16.0], [-7.68, 0.0, 18.35], [-5.76, 1.11, 19.14], [-5.76, 1.11, 21.49], [-7.68, 2.22, 22.27], [-7.68, 2.22, 24.63], [-7.68, 0.0, 25.41], [-7.67, 0.0, 27.76], [-5.75, 1.11, 28.55], [-5.74, 1.12, 30.89], [-7.61, 2.26, 31.77], [-7.67, 0.01, 7.49], [-9.59, 3.33, 8.99], [-7.67, 4.44, 9.74], [-7.67, 4.44, 12.09], [-9.59, -1.11, 12.87], [-9.6, -1.11, 15.22], [-9.6, 3.33, 16.0], [-9.6, 3.33, 18.35], [-7.68, 4.43, 19.14], [-7.68, 4.43, 21.49], [-9.6, -1.11, 22.27], [-9.6, -1.11, 24.63], [-9.6, 3.33, 25.41], [-9.61, 3.31, 27.74], [-7.7, 4.42, 28.5], [-7.74, 4.42, 30.82], [-9.66, -1.12, 31.68], [-9.59, 3.33, 7.49], [-3.83, 0.0, 8.99], [-1.91, 1.11, 9.74], [-1.91, 1.11, 12.09], [-3.83, 2.22, 12.87], [-3.84, 2.22, 15.22], [-3.84, 0.0, 16.0], [-3.84, 0.0, 18.35], [-1.92, 1.11, 19.14], [-1.92, 1.11, 21.49], [-3.84, 2.22, 22.27], [-3.84, 2.22, 24.63], [-3.84, 0.0, 25.41], [-3.83, -0.01, 27.78], [-1.93, 1.12, 28.62], [-1.93, 1.13, 31.0], [-3.88, 2.21, 31.88], [-3.83, 0.01, 7.49], [-5.75, 3.33, 8.99], [-3.83, 4.44, 9.74], [-3.83, 4.44, 12.09], [-5.75, -1.11, 12.87], [-5.76, -1.11, 15.22], [-5.76, 3.33, 16.0], [-5.76, 3.33, 18.35], [-3.84, 4.43, 19.14], [-3.84, 4.43, 21.49], [-5.76, -1.11, 22.27], [-5.76, -1.11, 24.63], [-5.76, 3.33, 25.41], [-5.74, 3.33, 27.77], [-3.84, 4.44, 28.65], [-3.86, 4.46, 31.05], [-5.91, -1.09, 31.72], [-5.75, 3.33, 7.49], [-13.43, -3.32, 8.99], [-11.51, -2.21, 9.74], [-11.51, -2.21, 12.09], [-13.43, -1.11, 12.87], [0.0, 2.22, 15.22], [-13.44, -3.33, 16.0], [-13.44, -3.33, 18.35], [-11.52, -2.22, 19.14], [-11.52, -2.22, 21.49], [0.0, 2.22, 22.27], [0.0, 2.22, 24.63], [-13.44, -3.33, 25.41], [-0.03, 0.01, 27.76], [-11.53, -2.23, 28.5], [-11.56, -2.22, 30.82], [-13.41, -1.08, 31.77], [-13.43, -3.32, 7.49], [-1.91, 3.33, 8.99], [-13.43, 1.11, 9.74], [-13.43, 1.11, 12.09], [-1.91, 5.55, 12.87], [-1.92, 5.54, 15.22], [-1.92, 3.33, 16.0], [-1.92, 3.33, 18.35], [0.0, 4.43, 19.14], [0.0, 4.43, 21.49], [-1.92, 5.54, 22.27], [-1.92, 5.54, 24.63], [-1.92, 3.33, 25.41], [-1.94, 3.33, 27.78], [-13.42, 1.1, 28.5], [-13.37, 1.1, 30.82], [-1.8, 5.52, 31.73], [-1.91, 3.33, 7.49], [-12.64, -2.64, 56.55], [-1.0, 5.68, 56.52], [-4.46, -0.97, 56.44], [-2.88, 0.69, 56.44], [-4.26, -0.97, 54.13], [-12.77, -2.64, 54.09], [-2.7, 0.69, 54.11], [-1.11, 5.68, 54.07], [-2.56, 0.69, 51.8], [-4.34, -0.97, 51.74], [-0.98, 5.68, 51.74], [-12.85, -2.62, 51.68], [-0.85, 5.67, 49.43], [-2.64, 0.69, 49.37], [-12.72, -2.63, 49.37], [-4.42, -0.96, 49.31], [-12.59, -2.64, 47.06], [-0.93, 5.68, 47.0], [-4.29, -0.97, 47.0], [-2.71, 0.7, 46.94], [-4.16, -0.98, 44.68], [-12.66, -2.63, 44.63], [-2.58, 0.69, 44.62], [-1.0, 5.69, 44.57], [-2.45, 0.69, 42.31], [-4.23, -0.97, 42.25], [-0.87, 5.68, 42.25], [-12.74, -2.62, 42.19], [-0.74, 5.67, 39.94], [-2.53, 0.69, 39.88], [-12.6, -2.63, 39.88], [-4.31, -0.96, 39.82], [-5.76, 0.73, 37.49], [-0.91, 5.72, 37.6], [-4.15, -0.96, 37.41], [-2.63, 0.75, 37.54], [-3.92, 5.59, 35.23], [-5.42, 0.56, 34.52], [-2.35, 3.86, 35.01], [-1.42, 5.43, 33.3], [-5.92, 4.02, 56.55], [-7.72, 2.35, 56.52], [-11.18, 2.35, 56.44], [-9.6, 4.02, 56.44], [-10.98, 2.35, 54.13], [-6.05, 4.02, 54.09], [-9.42, 4.02, 54.11], [-7.84, 2.35, 54.07], [-9.28, 4.01, 51.8], [-11.06, 2.36, 51.74], [-7.7, 2.36, 51.74], [-6.13, 4.03, 51.68], [-7.57, 2.35, 49.43], [-9.36, 4.02, 49.37], [-6.0, 4.02, 49.37], [-11.14, 2.37, 49.31], [-5.87, 4.01, 47.06], [-7.65, 2.36, 47.0], [-11.01, 2.36, 47.0], [-9.43, 4.03, 46.94], [-10.88, 2.35, 44.68], [-5.94, 4.02, 44.63], [-9.3, 4.02, 44.62], [-7.72, 2.37, 44.57], [-9.17, 4.01, 42.31], [-10.95, 2.36, 42.25], [-7.59, 2.36, 42.25], [-6.02, 4.03, 42.19], [-7.46, 2.35, 39.94], [-9.25, 4.02, 39.88], [-5.88, 4.02, 39.88], [-11.03, 2.37, 39.82], [-12.42, -2.54, 37.47], [-7.55, 2.34, 37.52], [-10.86, 2.34, 37.53], [-9.4, 3.93, 37.4], [-11.4, 2.29, 33.35], [-11.66, -2.29, 34.17], [-9.46, 1.11, 34.5], [-7.52, 2.34, 33.4], [-12.64, 0.69, 56.55], [-1.0, 2.35, 56.52], [-4.46, 2.35, 56.44], [-2.88, 4.02, 56.44], [-4.26, 2.35, 54.13], [-12.77, 0.69, 54.09], [-2.7, 4.02, 54.11], [-1.11, 2.35, 54.07], [-2.56, 4.01, 51.8], [-4.34, 2.36, 51.74], [-0.98, 2.36, 51.74], [-12.85, 0.7, 51.68], [-0.85, 2.35, 49.43], [-2.64, 4.02, 49.37], [-12.72, 0.69, 49.37], [-4.42, 2.37, 49.31], [-12.59, 0.69, 47.06], [-0.93, 2.36, 47.0], [-4.29, 2.36, 47.0], [-2.71, 4.03, 46.94], [-4.16, 2.35, 44.68], [-12.66, 0.69, 44.63], [-2.58, 4.02, 44.62], [-1.0, 2.37, 44.57], [-2.45, 4.01, 42.31], [-4.23, 2.36, 42.25], [-0.87, 2.36, 42.25], [-12.74, 0.7, 42.19], [-0.74, 2.35, 39.94], [-2.53, 4.02, 39.88], [-12.6, 0.69, 39.88], [-4.31, 2.37, 39.82], [-5.74, 3.94, 37.54], [-0.86, 2.37, 37.53], [-4.12, 2.36, 37.59], [-2.61, 4.01, 37.58], [-4.04, 2.16, 33.51], [-5.24, 3.92, 34.36], [-2.09, 0.64, 34.82], [-13.24, -1.01, 33.36], [-5.92, 0.69, 56.55], [-7.72, -0.97, 56.52], [-11.18, -0.97, 56.44], [-9.6, 0.69, 56.44], [-10.98, -0.97, 54.13], [-6.05, 0.69, 54.09], [-9.42, 0.69, 54.11], [-7.84, -0.97, 54.07], [-9.28, 0.69, 51.8], [-11.06, -0.97, 51.74], [-7.7, -0.97, 51.74], [-6.13, 0.7, 51.68], [-7.57, -0.98, 49.43], [-9.36, 0.69, 49.37], [-6.0, 0.69, 49.37], [-11.14, -0.96, 49.31], [-5.87, 0.69, 47.06], [-7.65, -0.97, 47.0], [-11.01, -0.97, 47.0], [-9.43, 0.7, 46.94], [-10.88, -0.98, 44.68], [-5.94, 0.69, 44.63], [-9.3, 0.69, 44.62], [-7.72, -0.96, 44.57], [-9.17, 0.69, 42.31], [-10.95, -0.97, 42.25], [-7.59, -0.97, 42.25], [-6.02, 0.7, 42.19], [-7.46, -0.98, 39.94], [-9.25, 0.69, 39.88], [-5.88, 0.69, 39.88], [-11.03, -0.96, 39.82], [-12.43, 0.79, 37.45], [-7.53, -0.98, 37.56], [-10.84, -0.98, 37.54], [-9.37, 0.6, 37.44], [-9.79, -1.19, 33.32], [-13.01, 1.02, 34.16], [-8.09, 4.47, 34.64], [-6.27, -1.09, 33.3]], "largest_force_eV_per_A": 0.029}, "notes_on_the_results": {"warnings": ["Alone, the slab of Si has states deep in its gap, as a face that isn't fully reconstructed does. Its bare levels, the dipole and the work may therefore be far from a real surface's, and so may the line-up where the crystals hardly bond.", "The slab of NaTlO₂ carries a field, by which its levels are put 0.17 eV lower at the interface than in its middle. The values are less sure for that.", "In r²SCAN's narrower gaps the two crystals' bands overlap, so charge that passes between them may make the offsets too small.", "The joined cell has rearranged, moving an atom of O in NaTlO₂ by 2.2 Å, and another search could end elsewhere.", "The crystals have begun to react or mix, and the values include that. These atoms have lost at least half of their shortest bonds to their own crystal, and are bonded to the other: 1 O of NaTlO₂ (from Tl to Si)."]}, "run_times": ["structure search with the learned potential PET-MAD and D3 (279 atoms): 679 s on 16 vCPUs (AMD EPYC).", "r²SCAN+rVV10 potentials and edges of a bulk crystal in our DFT code, 2 runs (2 to 4 atoms): 5 to 12 s each on 16 vCPUs (AMD EPYC, Intel Xeon).", "HSE06 band edges of a bulk crystal in our DFT code, 2 runs (2 to 4 atoms): 6 to 7 s each on 16 vCPUs (AMD EPYC, Intel Xeon).", "r²SCAN+rVV10 relaxation of a slab in our DFT code, 3 runs (119 to 279 atoms): 126 to 1,353 s each on 16 vCPUs (AMD EPYC).", "r²SCAN+rVV10 single point of a slab in our DFT code, 3 runs (119 to 279 atoms): 56 to 536 s each on 16 vCPUs (AMD EPYC)."]}